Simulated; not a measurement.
{"material": "I4₁/amd GdVO₄(110) on P-4m2 Si₃Ge(210) [diamond structure (310)]", "family": "junctions of semiconductors and insulators", "design": {"substrate": "Si3Ge", "film": "GdVO4", "fit": 1}, "method": "One abrupt interface between two stoichiometric slabs in vacuum, at 0 K, with the film strained to the substrate. Indices are on the axes of each space group's standard setting. Each crystal was relaxed beforehand in r²SCAN+rVV10 in VASP. The learned potential PET-MAD ranked its faces and endings, and with D3 chose the arrangement, and but for magnetic metals and some other magnets set the film's thinning and inner displacements and each slab's far face, which DFT holds as they are. r²SCAN+rVV10 in our DFT code (PAW, 480 eV, dipole correction) relaxed up to 6 Å on each side of the interface, and the same atoms of each slab alone, for up to three pairs of endings. The values are those of the pair with the highest work of separation less the cost of its two cuts, which is the potential's less what the bare slabs gain in DFT. Band edges are those of the unstrained bulk crystals in HSE06, plus any spin–orbit shift from r²SCAN in VASP, lined up by the atoms' potentials in each slab's middle, and followed to the interface along any field there.", "check_against_measurements": {"summary": "The valence offsets were compared with published measurements on 103 pairs, whatever face was measured, and the conduction offsets on 40, many of them derived from measured gaps. They were 0.91 and 0.93 eV off (root mean square). Half of the valence offsets were within 0.38 eV, but 19 missed by over 1 eV, and the worst by 3.9 eV. Sorted afterwards, those with a face that is said to be made neutral by a partly filled plane, or with a warning of a field, did no better than predicting no change, and those with a gap of over 6 eV were about 1.2 eV off. The work and the dipole are unchecked. About a fifth of the library was added after this comparison: most of its magnets, ordered alloys and semimetals, every crystal of over 24 atoms, and those with Pr, Nd or a noble gas.", "properties": {"valence offset": {"bar": "missed, with a mean error in a change of 0.92 eV, against a bar of 0.35 and 1.76 for predicting no change", "least_change_taken_as_resolved": "0.95 eV"}, "conduction offset": {"bar": "missed, with a mean error in a change of 0.70 eV, against a bar of 0.35 and 1.42 for predicting no change", "least_change_taken_as_resolved": "0.95 eV"}}}, "known_limit": "Where our DFT code holds a lanthanide's 4f shell in the core, it uses pslibrary's PAW files with an added f projector. That projector was set by agreement with VASP, so a repeat in VASP isn't wholly independent.", "warnings": ["Under this face, Si₃Ge's ordered cell has planes with unlike shares of Si and Ge, where a random alloy's are alike. So its bare levels and the values belong to this ordering and ending, and needn't be the alloy's.", "The 4f electrons of Gd are held in the core, as for a trivalent atom, by pslibrary's PAW files with an added f projector that was set by agreement with VASP.", "Si₃Ge is a small ordered cell, which stands for a crystal whose mixed atoms are usually disordered. Its gap and band edges may differ from a random one's by a few tenths of an eV.", "Nothing tests how far the two crystals would react in time, or whether this interface could be grown. Other faces, endings or oxygen contents can give very different values."], "caution": "Some of these results are doubtful; see the notes after them.", "substrate": {"formula": "Si3Ge", "space_group": "P-4m2", "lattice_lengths_A": [3.868, 3.868, 5.496], "face": "(210)", "cells_in_the_ending": 1, "outer_planes_before_relaxing": "Si, SiGe at 0.9 Å, Si₂ at 1.7 Å, SiGe at 2.6 Å (the cut goes through a plane of Si₂, and leaves it partly filled, with Si)", "on_the_relaxed_bare_face": "each element's outermost atom lies at a depth of 0.0 Å for Si and 1.1 Å for Ge", "hse06_gap_eV": 0.82, "r2scan_rvv10_gap_without_spin_orbit_coupling_eV": 0.47, "spin_orbit_coupling_included": true, "bare_ionisation_energy_eV": 5.09, "bare_electron_affinity_eV": 4.27}, "film": {"formula": "GdVO4", "space_group": "I4_1/amd", "lattice_lengths_A": [7.159, 7.159, 6.317], "face": "(110)", "cells_in_the_ending": 1, "outer_planes_before_relaxing": "O₂, GdV at 0.9 Å, O₂ at 1.9 Å, O₂ at 2.5 Å", "on_the_relaxed_bare_face": "each element's outermost atom lies at a depth of 0.0 Å for O, 0.9 Å for V and 1.1 Å for Gd", "note": "The lattice lengths are the unstrained crystal's, and the bare levels the strained film's.", "hse06_gap_eV": 4.46, "r2scan_rvv10_gap_without_spin_orbit_coupling_eV": 3.31, "spin_orbit_coupling_included": true, "bare_ionisation_energy_eV": 8.76, "bare_electron_affinity_eV": 4.3}, "fit": "3 cells of GdVO₄(110) on 2 of Si₃Ge(210), with [1-13] along [1-21], in 95.1 Å² and 260 atoms; the film is strained by +4.0% and −4.7% in the plane and +0.3% along its normal", "values": {"valence_offset_eV": -3.56, "conduction_offset_eV": 0.08, "work_of_separation_J_per_m2": 0.87, "shortest_distance_across_A": 1.7, "interface_dipole_eV": 0.11, "alignment": "between types I and II, as the two conduction edges are nearly level"}, "standard_errors": {}, "definitions": {"valence_offset_eV": "The film's valence edge less the substrate's.", "conduction_offset_eV": "The film's conduction edge less the substrate's.", "work_of_separation_J_per_m2": "The energy to part the interface into two relaxed slabs, with the film still strained.", "shortest_distance_across_A": "The shortest distance between an atom of the substrate and one of the film.", "interface_dipole_eV": "How far joining raises the film's levels against the substrate's, from where a common vacuum level puts them."}, "search": ["the learned potential PET-MAD, with D3's dispersion, relaxed 32 placings, and has a work of separation of 1.06 J/m² for this one", "Si₃Ge ends, before relaxing and in one cell of its face, in Si, SiGe at 0.9 Å, Si₂ at 1.7 Å, SiGe at 2.6 Å (the cut goes through a plane of Si₂, and leaves it partly filled, with Si)", "GdVO₄ ends, before relaxing and in one cell of its face, in O₂, GdV at 0.9 Å, O₂ at 1.9 Å, O₂ at 2.5 Å", "Si₃Ge's indices are on its ordered cell's axes, and its (210) is the (310) face of its parent diamond structure", "the far face of Si₃Ge, away from the interface, is capped with hydrogen, which the count of atoms includes", "the potential has no spin, and was given Y in place of Gd"], "other_endings": [], "bonding": "shortest distance across 1.70 Å (O–Si, the film's atom first); contacts within 1.17 times their covalent radii and 0.7 Å of both atoms' shortest: O–Si 3.2 per nm² at 1.70–1.72 Å, Gd–Si 2.1 per nm² at 3.12–3.31 Å, Gd–Ge 2.1 per nm² at 3.20–3.54 Å", "structure": {"cell_A": [[5.496, 8.649, 0.0], [-5.496, 8.649, 0.0], [0.0, 0.0, 57.6]], "symbols": "Si Ge Si Si Si Ge Si Si Si Ge Si Si Si Ge Si Si Si Ge Si Si Si Ge Si Si Si Ge Si Si Si Ge Si Si Si Ge Si Si Si Ge Si Si Si Ge Si Si Si Ge Si Si Si Ge Si Si H H H H H H Si Ge Si Si Si Ge Si Si Si Ge Si Si Si Ge Si Si Si Ge Si Si Si Ge Si Si Si Ge Si Si Si Ge Si Si Si Ge Si Si Si Ge Si Si Si Ge Si Si Si Ge Si Si Si Ge Si Si H H H H H H O O Gd V O O O O Gd V O O O O Gd V O O O O Gd V O O O O Gd V O O O O Gd V O O O O Gd V O O O O Gd V O O O O Gd V O O O O Gd V O O O O Gd V O O O O Gd V O O O O Gd V O O O O Gd V O O O O Gd V O O O O Gd V O O O O Gd V O O O O Gd V O O O O Gd V O O O O Gd V O O O O Gd V O O O O Gd V O O O O Gd V O O O O Gd V O O", "substrate_atoms": 116, "positions_from_the_learned_potential_A": [[-2.5, 13.25, 7.92], [0.11, 1.83, 8.77], [1.39, 6.06, 8.81], [2.69, 7.75, 9.74], [-1.4, 12.1, 9.65], [-0.0, 5.16, 10.53], [-4.1, 9.53, 10.53], [-2.75, 11.25, 11.39], [4.1, 6.9, 11.41], [5.49, 8.65, 12.25], [1.41, 4.33, 12.26], [2.75, 6.05, 13.13], [-1.41, 10.38, 13.12], [-0.0, 3.46, 13.99], [1.4, 7.78, 13.99], [-2.75, 9.51, 14.85], [-1.4, 13.84, 14.85], [-0.0, 6.92, 15.72], [1.4, 2.59, 15.72], [2.75, 4.32, 16.58], [-1.4, 8.65, 16.58], [0.0, 1.73, 17.45], [1.4, 6.05, 17.45], [2.75, 7.78, 18.31], [-1.4, 12.11, 18.31], [0.0, 5.19, 19.18], [-4.09, 9.51, 19.18], [-2.75, 11.24, 20.04], [4.09, 6.92, 20.04], [0.0, 0.0, 20.91], [1.4, 4.32, 20.91], [2.75, 6.05, 21.77], [-1.4, 10.38, 21.77], [-0.0, 3.46, 22.64], [1.4, 7.78, 22.64], [-2.75, 9.51, 23.5], [-1.4, 13.84, 23.5], [0.0, 6.92, 24.37], [1.4, 2.59, 24.37], [2.76, 4.36, 25.24], [-1.37, 8.68, 25.24], [0.0, 1.66, 26.05], [1.39, 6.08, 26.15], [2.71, 7.79, 27.13], [-1.27, 12.28, 26.96], [-0.14, 5.15, 27.72], [-3.93, 9.52, 27.76], [-2.86, 11.62, 28.51], [4.0, 6.87, 28.95], [5.23, 8.9, 29.14], [0.71, 3.86, 29.51], [-2.27, 9.78, 29.63], [-1.47, 14.11, 7.28], [-3.02, 12.36, 6.85], [4.93, 9.41, 7.93], [1.05, 2.55, 7.82], [0.54, 6.64, 7.73], [3.54, 8.23, 8.62], [-2.5, 4.6, 7.92], [0.11, 10.48, 8.77], [1.39, 14.71, 8.81], [-2.81, 7.75, 9.74], [-1.4, 3.45, 9.65], [-0.0, 13.81, 10.53], [1.4, 9.53, 10.53], [2.75, 11.25, 11.39], [-1.4, 6.9, 11.41], [-0.01, 8.65, 12.25], [1.41, 12.98, 12.26], [-2.74, 6.05, 13.13], [4.08, 10.38, 13.12], [0.0, 12.11, 13.99], [-4.09, 7.78, 13.99], [2.75, 9.51, 14.85], [-1.4, 5.19, 14.85], [0.0, 15.57, 15.72], [1.4, 11.24, 15.72], [2.75, 12.97, 16.58], [4.09, 8.65, 16.58], [0.0, 10.38, 17.45], [1.4, 14.7, 17.45], [-2.75, 7.78, 18.31], [-1.4, 3.46, 18.31], [0.0, 13.84, 19.18], [1.4, 9.51, 19.18], [2.75, 11.24, 20.04], [-1.4, 6.92, 20.04], [0.0, 8.65, 20.91], [1.4, 12.97, 20.91], [-2.75, 6.05, 21.77], [4.09, 10.38, 21.77], [0.0, 12.11, 22.64], [-4.09, 7.78, 22.64], [2.75, 9.51, 23.5], [-1.4, 5.19, 23.5], [-0.0, 15.57, 24.37], [1.4, 11.24, 24.37], [2.72, 12.98, 25.16], [4.03, 8.6, 25.29], [0.03, 10.39, 26.19], [1.39, 14.7, 26.06], [-2.72, 7.72, 26.89], [-1.44, 3.39, 26.8], [0.13, 14.01, 27.98], [1.26, 9.47, 28.07], [2.81, 11.28, 28.61], [-1.74, 6.59, 28.71], [-0.37, 8.38, 29.88], [2.11, 13.42, 29.35], [-0.93, 2.24, 30.18], [-1.47, 5.46, 7.28], [2.48, 12.36, 6.85], [-0.57, 9.41, 7.93], [1.05, 11.2, 7.82], [0.54, 15.29, 7.73], [-1.96, 8.23, 8.62], [-0.38, 2.83, 50.75], [-1.83, 6.14, 50.75], [1.64, 3.04, 49.64], [-1.1, 7.37, 49.86], [0.35, 1.2, 48.93], [-2.56, 7.77, 48.93], [-2.56, 10.58, 48.19], [0.35, 15.69, 48.19], [-3.85, 8.81, 47.32], [-1.1, 10.25, 47.33], [-1.59, 8.96, 46.36], [4.87, 8.66, 46.37], [-3.38, 7.23, 45.71], [-4.33, 10.39, 45.71], [-1.11, 7.37, 44.79], [1.64, 3.04, 44.74], [-2.41, 5.65, 43.84], [0.2, 3.32, 43.84], [0.2, 0.44, 43.21], [-2.41, 8.53, 43.2], [-1.1, 10.25, 42.26], [-3.85, 8.81, 42.31], [-4.33, 7.51, 41.34], [-3.38, 10.12, 41.34], [-0.63, 2.91, 40.63], [-1.58, 6.06, 40.63], [1.64, 3.05, 39.71], [-1.1, 7.37, 39.66], [0.34, 1.32, 38.77], [-2.55, 7.65, 38.77], [-2.54, 10.53, 38.13], [0.34, 15.74, 38.13], [-3.85, 8.81, 37.18], [-1.11, 10.25, 37.23], [-1.58, 8.94, 36.25], [4.87, 8.68, 36.24], [-3.39, 7.21, 35.58], [-4.33, 10.42, 35.55], [-1.09, 7.34, 34.73], [1.63, 3.05, 34.56], [-2.43, 5.66, 33.68], [0.17, 3.32, 33.66], [0.26, 0.5, 33.07], [-2.39, 8.45, 33.14], [-1.0, 10.17, 32.39], [-3.82, 8.72, 32.21], [-4.39, 7.43, 31.34], [-3.07, 9.95, 31.12], [-0.38, 14.37, 50.75], [3.66, 9.02, 50.75], [1.64, 14.58, 49.64], [4.39, 10.25, 49.86], [0.35, 12.73, 48.93], [2.94, 10.65, 48.93], [-2.56, 4.81, 48.19], [0.35, 9.92, 48.19], [1.64, 11.69, 47.32], [-1.1, 4.49, 47.33], [-1.59, 3.19, 46.36], [-0.63, 11.55, 46.37], [2.12, 10.12, 45.71], [1.16, 13.27, 45.71], [4.39, 10.25, 44.79], [1.64, 14.57, 44.74], [3.08, 8.53, 43.84], [0.2, 14.86, 43.84], [0.2, 11.97, 43.21], [3.08, 11.41, 43.2], [-1.1, 4.49, 42.26], [1.64, 11.69, 42.31], [1.17, 10.39, 41.34], [2.11, 13.0, 41.34], [-0.63, 14.44, 40.63], [3.92, 8.94, 40.63], [1.64, 14.58, 39.71], [4.39, 10.25, 39.66], [0.34, 12.85, 38.77], [2.95, 10.53, 38.77], [-2.54, 4.76, 38.13], [0.34, 9.97, 38.13], [1.64, 11.69, 37.18], [-1.11, 4.49, 37.23], [-1.59, 3.19, 36.23], [-0.64, 11.55, 36.22], [2.13, 10.08, 35.59], [1.16, 13.27, 35.52], [4.39, 10.26, 34.71], [1.61, 14.59, 34.59], [3.16, 8.55, 33.74], [0.14, 14.91, 33.74], [0.11, 12.11, 33.02], [2.94, 11.53, 33.13], [-1.11, 4.48, 32.33], [1.57, 11.84, 32.15], [1.09, 10.52, 31.3], [2.12, 13.19, 31.06], [-0.38, 8.6, 50.75], [-1.83, 11.9, 50.75], [1.64, 8.81, 49.64], [-1.1, 13.13, 49.86], [0.35, 6.96, 48.93], [2.94, 4.89, 48.93], [2.94, 7.7, 48.19], [0.35, 4.16, 48.19], [1.64, 5.93, 47.32], [4.39, 7.37, 47.33], [-1.59, 14.73, 46.36], [-0.63, 5.78, 46.37], [2.12, 4.35, 45.71], [1.16, 7.51, 45.71], [-1.11, 13.14, 44.79], [1.64, 8.81, 44.74], [-2.41, 11.41, 43.84], [0.2, 9.09, 43.84], [0.2, 6.21, 43.21], [3.08, 5.65, 43.2], [4.39, 7.37, 42.26], [1.64, 5.93, 42.31], [1.17, 4.62, 41.34], [2.11, 7.24, 41.34], [-0.63, 8.68, 40.63], [-1.58, 11.83, 40.63], [1.64, 8.81, 39.71], [-1.1, 13.13, 39.66], [0.34, 7.09, 38.77], [2.95, 4.77, 38.77], [2.95, 7.65, 38.13], [0.34, 4.2, 38.13], [1.64, 5.93, 37.18], [4.39, 7.37, 37.23], [-1.6, 14.72, 36.24], [-0.61, 5.79, 36.24], [2.09, 4.38, 35.48], [1.23, 7.47, 35.55], [-1.14, 13.16, 34.69], [1.7, 8.78, 34.63], [-2.42, 11.38, 33.68], [0.22, 9.06, 33.77], [0.24, 6.19, 33.06], [3.11, 5.56, 32.87], [4.38, 7.42, 32.23], [1.64, 6.01, 32.07], [0.92, 4.76, 30.94], [2.12, 7.43, 31.42]], "relaxed_positions_A": [[-2.5, 13.25, 7.92], [0.11, 1.83, 8.77], [1.39, 6.06, 8.81], [2.69, 7.75, 9.74], [-1.4, 12.1, 9.65], [-0.0, 5.16, 10.53], [-4.1, 9.53, 10.53], [-2.75, 11.25, 11.39], [4.1, 6.9, 11.41], [5.49, 8.65, 12.25], [1.41, 4.33, 12.26], [2.75, 6.05, 13.13], [-1.41, 10.38, 13.12], [0.0, 3.46, 13.99], [1.4, 7.78, 13.99], [-2.75, 9.51, 14.85], [-1.4, 13.84, 14.85], [0.0, 6.92, 15.72], [1.4, 2.59, 15.72], [2.75, 4.32, 16.58], [-1.4, 8.65, 16.58], [0.0, 1.73, 17.45], [1.4, 6.05, 17.45], [2.75, 7.78, 18.31], [-1.4, 12.11, 18.31], [0.0, 5.19, 19.18], [-4.09, 9.51, 19.18], [-2.75, 11.24, 20.04], [4.09, 6.92, 20.04], [0.0, 0.0, 20.91], [1.4, 4.32, 20.91], [2.75, 6.05, 21.77], [-1.4, 10.38, 21.77], [0.0, 3.46, 22.64], [1.4, 7.78, 22.64], [-2.75, 9.51, 23.5], [-1.4, 13.84, 23.5], [0.0, 6.92, 24.37], [1.4, 2.59, 24.37], [2.77, 4.36, 25.24], [-1.35, 8.68, 25.23], [-0.02, 1.66, 26.04], [1.4, 6.07, 26.14], [2.7, 7.79, 27.13], [-1.25, 12.3, 26.95], [-0.12, 5.13, 27.73], [-3.88, 9.55, 27.75], [-2.82, 11.61, 28.51], [4.04, 6.93, 28.93], [5.28, 8.93, 29.11], [0.74, 3.84, 29.51], [-2.22, 9.76, 29.63], [-1.47, 14.11, 7.28], [-3.02, 12.36, 6.85], [4.93, 9.41, 7.93], [1.05, 2.55, 7.82], [0.54, 6.64, 7.73], [3.54, 8.23, 8.62], [-2.5, 4.6, 7.92], [0.11, 10.48, 8.77], [1.39, 14.71, 8.81], [-2.81, 7.75, 9.74], [-1.4, 3.45, 9.65], [-0.0, 13.81, 10.53], [1.4, 9.53, 10.53], [2.75, 11.25, 11.39], [-1.4, 6.9, 11.41], [-0.01, 8.65, 12.25], [1.41, 12.98, 12.26], [-2.74, 6.05, 13.13], [4.08, 10.38, 13.12], [0.0, 12.11, 13.99], [-4.09, 7.78, 13.99], [2.75, 9.51, 14.85], [-1.4, 5.19, 14.85], [0.0, 15.57, 15.72], [1.4, 11.24, 15.72], [2.75, 12.97, 16.58], [4.09, 8.65, 16.58], [0.0, 10.38, 17.45], [1.4, 14.7, 17.45], [-2.75, 7.78, 18.31], [-1.4, 3.46, 18.31], [0.0, 13.84, 19.18], [1.4, 9.51, 19.18], [2.75, 11.24, 20.04], [-1.4, 6.92, 20.04], [0.0, 8.65, 20.91], [1.4, 12.97, 20.91], [-2.75, 6.05, 21.77], [4.09, 10.38, 21.77], [0.0, 12.11, 22.64], [-4.09, 7.78, 22.64], [2.75, 9.51, 23.5], [-1.4, 5.19, 23.5], [0.0, 15.57, 24.37], [1.4, 11.24, 24.37], [2.72, 12.98, 25.17], [4.02, 8.58, 25.28], [0.04, 10.4, 26.19], [1.4, 14.71, 26.06], [-2.7, 7.72, 26.88], [-1.45, 3.38, 26.81], [0.14, 14.02, 28.0], [1.24, 9.45, 28.07], [2.79, 11.27, 28.63], [-1.72, 6.59, 28.69], [-0.32, 8.35, 29.86], [2.12, 13.45, 29.36], [-0.93, 2.24, 30.17], [-1.47, 5.46, 7.28], [2.48, 12.36, 6.85], [-0.57, 9.41, 7.93], [1.05, 11.2, 7.82], [0.54, 15.29, 7.73], [-1.96, 8.23, 8.62], [-0.39, 2.86, 50.8], [-1.84, 6.16, 50.8], [1.63, 3.07, 49.69], [-1.11, 7.39, 49.91], [0.34, 1.22, 48.98], [-2.56, 7.79, 48.98], [-2.57, 10.6, 48.24], [0.34, 15.71, 48.24], [-3.86, 8.83, 47.38], [-1.11, 10.27, 47.38], [-1.6, 8.98, 46.42], [4.86, 8.68, 46.42], [-3.38, 7.25, 45.76], [-4.34, 10.41, 45.76], [-1.11, 7.39, 44.84], [1.63, 3.06, 44.79], [-2.42, 5.67, 43.89], [0.19, 3.34, 43.89], [0.19, 0.46, 43.26], [-2.42, 8.55, 43.25], [-1.11, 10.27, 42.31], [-3.86, 8.83, 42.36], [-4.34, 7.53, 41.39], [-3.39, 10.14, 41.39], [-0.64, 2.93, 40.68], [-1.59, 6.08, 40.68], [1.63, 3.07, 39.76], [-1.11, 7.39, 39.71], [0.33, 1.34, 38.82], [-2.55, 7.67, 38.82], [-2.55, 10.55, 38.18], [0.33, 15.76, 38.18], [-3.86, 8.83, 37.23], [-1.12, 10.27, 37.28], [-1.58, 8.96, 36.31], [4.85, 8.7, 36.3], [-3.4, 7.23, 35.62], [-4.35, 10.44, 35.59], [-1.1, 7.37, 34.72], [1.61, 3.07, 34.6], [-2.44, 5.67, 33.72], [0.16, 3.35, 33.68], [0.24, 0.51, 33.08], [-2.4, 8.47, 33.15], [-1.01, 10.22, 32.37], [-3.84, 8.73, 32.2], [-4.41, 7.46, 31.29], [-3.06, 9.96, 31.1], [-0.39, 14.39, 50.8], [3.65, 9.04, 50.8], [1.63, 14.6, 49.69], [4.38, 10.27, 49.91], [0.34, 12.75, 48.98], [2.93, 10.67, 48.98], [-2.57, 4.84, 48.24], [0.34, 9.94, 48.24], [1.64, 11.71, 47.38], [-1.11, 4.51, 47.38], [-1.6, 3.22, 46.42], [-0.64, 11.57, 46.42], [2.11, 10.14, 45.76], [1.15, 13.29, 45.76], [4.38, 10.27, 44.84], [1.63, 14.6, 44.79], [3.08, 8.55, 43.89], [0.19, 14.88, 43.89], [0.19, 11.99, 43.26], [3.08, 11.43, 43.25], [-1.11, 4.51, 42.31], [1.63, 11.71, 42.36], [1.16, 10.41, 41.39], [2.1, 13.02, 41.39], [-0.64, 14.46, 40.68], [3.91, 8.97, 40.68], [1.63, 14.6, 39.76], [4.38, 10.27, 39.71], [0.33, 12.88, 38.82], [2.94, 10.55, 38.82], [-2.55, 4.79, 38.18], [0.33, 9.99, 38.18], [1.63, 11.71, 37.23], [-1.12, 4.51, 37.28], [-1.58, 3.21, 36.3], [-0.66, 11.58, 36.29], [2.13, 10.11, 35.61], [1.15, 13.29, 35.57], [4.38, 10.28, 34.68], [1.61, 14.61, 34.62], [3.14, 8.54, 33.75], [0.14, 14.94, 33.76], [0.12, 12.14, 33.04], [2.95, 11.53, 33.11], [-1.12, 4.52, 32.29], [1.56, 11.86, 32.14], [1.05, 10.56, 31.26], [2.13, 13.23, 31.06], [-0.39, 8.62, 50.8], [-1.84, 11.93, 50.8], [1.63, 8.83, 49.69], [-1.11, 13.16, 49.91], [0.34, 6.99, 48.98], [2.93, 4.91, 48.98], [2.93, 7.72, 48.24], [0.34, 4.18, 48.24], [1.64, 5.95, 47.38], [4.38, 7.39, 47.38], [-1.6, 14.75, 46.42], [-0.64, 5.8, 46.42], [2.11, 4.37, 45.76], [1.15, 7.53, 45.76], [-1.11, 13.16, 44.84], [1.63, 8.83, 44.79], [-2.42, 11.43, 43.89], [0.19, 9.11, 43.89], [0.19, 6.23, 43.26], [3.08, 5.67, 43.25], [4.38, 7.39, 42.31], [1.63, 5.95, 42.36], [1.16, 4.64, 41.39], [2.1, 7.26, 41.39], [-0.64, 8.7, 40.68], [-1.59, 11.85, 40.68], [1.63, 8.83, 39.76], [-1.11, 13.15, 39.71], [0.33, 7.11, 38.82], [2.94, 4.79, 38.82], [2.94, 7.67, 38.18], [0.33, 4.22, 38.18], [1.63, 5.95, 37.23], [4.38, 7.39, 37.28], [-1.59, 14.73, 36.31], [-0.64, 5.81, 36.31], [2.08, 4.41, 35.53], [1.21, 7.49, 35.59], [-1.15, 13.18, 34.69], [1.69, 8.8, 34.65], [-2.44, 11.4, 33.72], [0.23, 9.09, 33.78], [0.24, 6.21, 33.07], [3.1, 5.57, 32.9], [4.38, 7.42, 32.19], [1.65, 6.0, 32.07], [0.94, 4.75, 30.94], [2.13, 7.4, 31.37]], "largest_force_eV_per_A": 0.04}, "notes_on_the_results": {"warnings": ["Si₃Ge's bare levels, and so the dipole, are those of its partly filled plane, and may be far from a real surface's. So may the line-up, where the crystals hardly bond.", "The slab of GdVO₄ carries a field, by which its levels are put 0.12 eV lower at the interface than in its middle. The values are less sure for that.", "The joined cell has next to no gap in r²SCAN, so the offsets depend on how the states there are filled.", "The joined cell has rearranged, moving an atom of Si in Si₃Ge by 1.3 Å, and another search could end elsewhere."]}, "run_times": ["structure search with the learned potential PET-MAD and D3 (260 atoms): 699 s on 16 vCPUs (AMD EPYC).", "r²SCAN+rVV10 potentials and edges of a bulk crystal in our DFT code (4 atoms): 4 s on 16 vCPUs (AMD EPYC).", "HSE06 band edges of a bulk crystal in our DFT code (4 atoms): 7 s on 16 vCPUs (AMD EPYC).", "r²SCAN+rVV10 potentials and edges of a bulk crystal in our DFT code (12 atoms): 6 s on 16 vCPUs (AMD EPYC).", "HSE06 band edges of a bulk crystal in our DFT code (12 atoms): 31 s on 16 vCPUs (AMD EPYC).", "r²SCAN+rVV10 relaxation of a slab in our DFT code, 2 runs (144 to 260 atoms): 1,273 to 5,634 s each on 16 vCPUs (Intel Xeon).", "r²SCAN+rVV10 single point of a slab in our DFT code, 2 runs (144 to 260 atoms): 313 to 2,789 s each on 16 vCPUs (Intel Xeon).", "r²SCAN+rVV10 relaxation of a slab in our DFT code (116 atoms): 166 s on 16 vCPUs (Intel Xeon).", "r²SCAN+rVV10 single point of a slab in our DFT code (116 atoms): 25 s on 16 vCPUs (AMD EPYC)."]}